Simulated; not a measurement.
{"property": "ideal shear strength", "host": "Pt2Si", "host_structure": "ThH2-type", "load": "shear on (0 1 1) along [1 1 -1]", "series": ["Ideal strengths of ThH2-type Pt2Si", "The ideal strength of ThH2-type crystals in shear on (0 1 1) along [1 1 -1]"], "definition": "The crystal's (0 1 1) planes, whose normal is z, are sheared evenly towards [1 1 -1], which is x, with its atoms and the other five stresses relaxed. The ideal strength is the first peak of the true stress against the engineering strain, along a path that keeps the cell's periodicity and the symmetry that the load leaves. It is an upper bound for a crystal with no defects, and real ones usually fail far below it.", "method": "r²SCAN, PBEsol and RPBE each relaxed the crystal and followed its own path, in VASP 6.6.1 (a patched build), in a cell of 3 atoms with 3,375 k-points and Methfessel–Paxton smearing of 0.2 eV. All values are from plane waves to 600 eV and the PAW datasets Pt_sv_GW and Si. Stresses were corrected for the basis's Pulay stress. An optimiser of ours relaxed whatever the load's symmetry leaves free, until what was left should change the stress by about 1% or 0.02 GPa, though a point, even the peak, can be some 6% high where the crystal is about to give way. The highest point was then nudged, within that symmetry, and relaxed again more tightly. A fall of under 2% or 0.12 GPa isn't counted as a peak. The peak is the highest calculated point, so its strain can be off by half a step, and its stress can be about 2% low. The runs had no spin, and at the highest stress a start from parallel moments found no lower state. r²SCAN's path was tested near its highest stress, and further back if it was unstable there. The test took the phonons by finite displacements (Phonopy), at the 8 wavevectors of a supercell of 24 atoms with 160 k-points, and long waves in every direction from the elastic constants under that stress. It misses instabilities at other wavevectors, and any that has healed by that strain. Wavevectors are in the conventional cell's reciprocal vectors. There is no spin–orbit coupling, zero-point motion or temperature.", "known_errors": "On the cases calculated so far, the main method missed its check against published measurements, most of them taken from abstracts or at second hand: a crystal's lowest limit in shear differed from the stress at an indenter's first pop-in by 38% (1.9 GPa) at the median of 22 crystals, and was the higher in 12, and the order was right in 83% of the pairs whose measurements differ by over 30%. In a sample of cases, a finer k-mesh with less smearing moved most peaks by under 1%, but several metals' by up to 7%. Where a curve pauses, the mesh can also decide whether that pause counts as the first peak, and so change the value severalfold. Single points in a second code, our DFT code, on the same structures gave most peak stresses within 2%, and all over 1 GPa within 6%. A metal's first slope is less certain than its peak. ", "peak_stress_GPa": {"r2SCAN": 3.54, "PBEsol": 3.35, "RPBE": 3.08}, "agreement": "The methods span 0.46 GPa, or 14% of their mean size.", "strain_at_the_peak_percent": {"r2SCAN": 5.2, "PBEsol": 5.2, "RPBE": 5.2}, "how_the_path_ends": {"r2SCAN, PBEsol and RPBE": "The stress falls steeply or the crystal gives way between the peak and a strain of 5.7%."}, "earlier_instability": "In r²SCAN no tested phonon or long wave is clearly unstable at a strain of 5.2%, where the stress is 100% of its highest.", "peak_stress_over_modulus_under_this_load_r2SCAN": 0.052, "unstrained_crystal": {"space_group": "I4/mmm (139)", "conventional_cell_to_which_the_indices_refer": {"r2SCAN": {"a_ang": 3.943, "c_ang": 5.959}, "PBEsol": {"a_ang": 3.93, "c_ang": 5.944}, "RPBE": {"a_ang": 3.989, "c_ang": 6.048}}, "modulus_under_this_load_from_the_elastic_constants_r2SCAN_GPa": 67, "the_same_from_a_parabola_through_the_path's_first_three_points_r2SCAN_GPa": 68, "structure_r2SCAN": {"cell_ang": [[-2.175, 1.051, 3.288], [-2.175, -3.452, 0.0], [4.08, 0.0, 0.0]], "atoms_ang": ["Pt -0.135 -0.075 2.466", "Pt -0.135 -2.326 0.822", "Si 0.000 0.000 0.000"]}}, "path_r2SCAN": {"columns": ["strain_percent", "stress_GPa", "energy_meV_per_atom", "volume_change_percent", "strain_along_z_percent", "the_Pt–Pt_bond_that_stretches_most_ang"], "rows": ["0.0 | 0.0 | 0.0 | 0.0 | 0.0 | 2.788", "1.4 | 0.97 | 0.6 | -0.1 | 0.0 | 2.802", "2.4 | 1.74 | 2.0 | -0.1 | 0.0 | 2.813", "3.0 | 2.14 | 3.0 | -0.1 | 0.0 | 2.819", "3.5 | 2.53 | 4.2 | -0.2 | 0.0 | 2.824", "4.4 | 3.14 | 6.5 | -0.2 | 0.0 | 2.834", "5.2 | 3.54 | 9.4 | -0.2 | 0.0 | 2.845", "5.7 | 3.18 | 10.9 | -0.2 | 0.0 | 2.855"]}, "tests_of_stability_r2SCAN": {"columns": ["strain_percent", "lowest_phonon", "stiffness_of_the_softest_long_wave_GPa"], "rows": ["5.2 | 2.30 THz at q = (0, 0, 1) | 5.8"]}, "path_PBEsol_strain_percent_and_stress_GPa": "0.0 -0.01; 1.4 0.96; 2.4 1.71; 3.0 2.1; 3.5 2.48; 4.4 3.05; 5.2 3.35; 5.7 -3.36", "path_RPBE_strain_percent_and_stress_GPa": "0.0 0.0; 1.4 0.85; 2.4 1.53; 3.0 1.88; 3.5 2.23; 4.4 2.76; 5.2 3.08; 5.7 2.83", "at_the_highest_stress_r2SCAN": {"space_group": "P-1 (2)", "stresses_xx_yy_zz_yz_xz_xy_GPa_tension_positive": [-0.01, -0.02, 0.0, -0.01, 3.54, 0.01], "bonds_in_the_cell_with_their_lengths_unstrained_and_here_ang": ["1 Pt–Pt: 2.79 to 2.85", "2 Pt–Si: 2.47 to 2.50", "1 Pt–Pt: 2.79 to 2.82", "1 Pt–Pt: 2.79 to 2.81", "1 Pt–Pt: 2.79 to 2.80", "4 Pt–Si: 2.47 to 2.47", "2 Pt–Si: 2.47 to 2.44", "1 Pt–Pt: 2.98 to 2.93", "1 Pt–Pt: 2.98 to 2.90"], "structure": {"cell_ang": [[-1.99, 1.084, 3.288], [-2.188, -3.456, 0.0], [4.068, 0.0, 0.0]], "atoms_ang": ["Pt 0.004 -0.051 2.466", "Pt -0.114 -2.322 0.823", "Si 0.000 0.000 0.000"]}}, "run_times": ["r²SCAN relaxation of the crystal, in VASP (3 atoms): 499 s on 16 vCPUs (Intel Xeon).", "r²SCAN relaxations along the path, in VASP, 6 runs (3 atoms): 895 to 3,188 s each on 16 vCPUs (AMD EPYC, Intel Xeon).", "r²SCAN single point at the peak, and a trial of moments, in VASP (3 atoms): 1,535 s on 16 vCPUs (AMD EPYC).", "r²SCAN phonons and stiffness of the unstrained crystal, in VASP (24 atoms): 3,265 s on 32 vCPUs (AMD EPYC).", "r²SCAN phonons and stiffness of the strained crystal, in VASP (24 atoms): 10,921 s on 32 vCPUs (AMD EPYC).", "PBEsol relaxation of the crystal, in VASP (3 atoms): 87 s on 16 vCPUs (AMD EPYC).", "PBEsol relaxations along the path, in VASP, 3 runs (3 atoms): 1,217 to 1,538 s each on 16 vCPUs (AMD EPYC).", "RPBE relaxation of the crystal, in VASP (3 atoms): 82 s on 16 vCPUs (AMD EPYC).", "RPBE relaxations along the path, in VASP, 3 runs (3 atoms): 832 to 1,886 s each on 16 vCPUs (AMD EPYC)."]}